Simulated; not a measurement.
{"property": "local vibrational modes of a defect", "host": "α-Al₂O₃", "formula": "Al2O3", "defect": "Hf on a site of Al paired with an interstitial H", "symbol": "Hf_Al–H_i", "charge": "-2", "space_group_of_the_host": "R-3c", "series": ["Local modes of an interstitial H paired with another defect, in α-Al₂O₃", "Local modes of Hf_Al–H_i in α-Al₂O₃, by charge", "Local modes of Hf_Al–H_i(-2) across hosts"], "method": "Every value is calculated by DFT, and not measured, in the plane-wave PAW program VASP 6.6.1, and is in the meta-GGA r²SCAN unless it's under another method's name. The cell has 80 sites, on the lattice of r²SCAN in our DFT code, with one mean-value k-point, a cutoff of 500 eV and the PAW files Al, H_GW, Hf_sv_GW and O_GW_new. Its charge has a uniform background, and its forces no correction for that. Each run began with a rough one in PBEsol, from neutral atoms, whose mismatch in charge can set off a BRMIX warning there. The form and spin that it starts from were the lowest at this charge in HSE06, in a search of many sites, shapes and spins in our DFT code, on an earlier build, in which this charge is stable for some Fermi levels. That leaves out states whose carrier spreads into the host's bands. Such a search misses a lower form in about 4% of cases. r²SCAN relaxed that start, and moved the light atom (H#1) by ±0.02 Å along three axes. The other force constants began as the perfect supercell's in r²SCAN, with guessed springs for new bonds. Those that a local mode needs were then calculated, by further moves along it, until at least 95% of it lay along calculated moves. That analysis is by our own code. To compare methods, the screened hybrid HSE06 and the GGAs PBEsol and RPBE were each set to relax the defect in that cell, and to move it there along the highest of those modes, up to three (only the highest of a degenerate set), allowing for a small change in their shape. All keep that one lattice. Each method's own would change its values. There is no dispersion term, spin–orbit coupling, temperature or zero-point expansion of the lattice.", "lab_check": "For modes of H, r²SCAN passed a check against 43 measured lines, mostly stretches, in Si, Ge, III–V and II–VI compounds and oxides. Taking the anharmonic fundamental where one is given, it was 3.3% off on average and 12% at worst, and its changes between defects in one host were 15% off, with the right sign in all 61 that were over 3%. Ten of those stretches have only a harmonic value, which was 5% too high on average. With the same anharmonic shifts, HSE06 was about 4% off (mostly too high), PBEsol 6% (mostly too low) and RPBE 3%. Over both H and heavier atoms, 45 isotope shifts were 4.6% off. Most of the measured lines were read in abstracts, reviews and tables, and no mode in a gap of the host's bands was among them.", "known_error": "In 95 defects in oxides, nitrides and other crystals with wide gaps, a cell of about twice this size changed local modes by 0.5% on average and 2.6% at most, but for one that relaxed otherwise. A 2×2×2 k-mesh changed those of about 120 defects by 0.2% on average and 3% at most. Harder PAW files at 950 eV changed 115 defects' modes by 0.5% on average and 7% at most. Moving every atom changed three defects' by at most 0.2%. A mode near a band's edge can count as local in one cell and not in another, and one can be missed if it's weakly localised, above all in a gap, or if it lies mostly on a displaced neighbour. Under 1,000 cm⁻¹ HSE06's values, which come from its forces, are now and then rough. ", "definitions": "A local mode here lies outside the perfect crystal's phonon bands (over 1% above their top, or in a gap and 2.5% clear of them), and has at least 30% of its kinetic energy on the light atoms and their neighbours. The defect's other atoms may have modes of their own, which are given apart, and only where they were calculated and lie over 2% above the bands. The point group is that of the atoms within about 3 Å of the defect, to 0.05 Å. Modes that it makes degenerate are given as one, at their mean, since the cell's shape and its k-points can split them, and can lower the point group too. Wavenumbers are harmonic unless they're called anharmonic, and are for each element's commonest isotope. Whether a mode shows in infrared absorption or Raman scattering isn't calculated. A light atom's force constants and own wavenumbers are with every other atom held, along its three principal axes, and aren't lines of a spectrum. Its quartiles are those of the wavenumbers among which its kinetic energy along that axis is shared once all atoms move. Inside the host's bands these are rough, since they rest mostly on the perfect crystal's force constants, and are no sharp lines. A small v is a vacancy.", "notes": ["In the search this charge was not stable in r²SCAN, so it may not occur in equilibrium."], "structure_in_r²SCAN": {"shape": "One O lies between the sites, with 3 Al at 1.78 to 2.02 Å, 1 Hf at 2.04 Å, 1 H at 2.06 Å and 2 O at 2.20 to 2.32 Å. One Hf lies 0.42 Å from a 6-fold site of Al, with 1 H at 1.83 Å, 6 O at 2.04 to 2.25 Å and 1 Al at 2.55 Å. One H lies between the sites, with 1 Al at 1.64 Å and 1 Hf at 1.83 Å. A 4-fold site of O is empty, 1.24 Å from the O, 1.59 Å from the Hf and 1.01 Å from the H.", "point_group": "C1", "atoms_Å": {"H#1": "0.000 0.000 0.000", "Al#2": "-1.171 -0.441 1.056", "Hf#3": "1.084 0.966 1.108", "O#4": "-0.867 1.559 1.028"}, "largest_force_left_eV/Å": 0.01}, "electrons_in_r²SCAN": {"net_spin_μB": 0, "least_gap_within_one_spin_at_the_k_point_eV": 2.46, "energies_of_other_net_spins_above_it_unrelaxed_eV": {"2 μB": 1.77}}, "top_of_the_host's_phonon_bands_in_r²SCAN": "877 cm⁻¹, from the force constants of a perfect cell of 190 sites. Those lack the long-range field of the longest longitudinal optical waves, which may lie higher, or in a gap. Without that field a gap among the optical bands can also close, and a mode in it then isn't listed.", "local_modes": [{"r²SCAN_wavenumber_cm⁻¹": 1851, "degeneracy": 1, "lies": "111% above the host's phonon bands", "motion": "H#1 moves to and fro between Al#2 and Hf#3, lengthening one distance as it shortens the other: an asymmetric stretch.", "shares_of_its_kinetic_energy": {"H#1": 0.98}, "moves_for_a_longest_of_1": {"H#1": "-0.69 -0.71 -0.15"}, "changes_of_bonds_with_those_moves": {"H#1–Al#2": -0.6, "H#1–Hf#3": 0.88}, "direction_of_H#1's_move": "81° from the c axis", "isotopes_in_r²SCAN": [{"change": "D in place of H at H#1", "wavenumber_cm⁻¹": 1322, "shift_cm⁻¹": -529.4, "ratio_of_H's_to_D's": 1.4}], "by_method_cm⁻¹": {"r²SCAN": 1851, "HSE06": 1843, "PBEsol": 1782, "RPBE": 1815}, "methods'_range_as_%_of_their_mean": 3.8}, {"r²SCAN_wavenumber_cm⁻¹": 1759, "degeneracy": 1, "lies": "101% above the host's phonon bands", "shares_of_its_kinetic_energy": {"H#1": 0.97}, "moves_for_a_longest_of_1": {"H#1": "0.55 -0.38 -0.75"}, "changes_of_bonds_with_those_moves": {"H#1–Al#2": 0.79, "H#1–Hf#3": 0.33}, "direction_of_H#1's_move": "42° from the c axis", "isotopes_in_r²SCAN": [{"change": "D in place of H at H#1", "wavenumber_cm⁻¹": 1261, "shift_cm⁻¹": -498.3, "ratio_of_H's_to_D's": 1.395}], "by_method_cm⁻¹": {"r²SCAN": 1759, "HSE06": 1758, "PBEsol": 1709, "RPBE": 1736}, "methods'_range_as_%_of_their_mean": 2.9}, {"r²SCAN_wavenumber_cm⁻¹": 1110, "degeneracy": 1, "lies": "27% above the host's phonon bands", "motion": "H#1 moves across its bonds to Al#2 and Hf#3: a bend, or wag.", "shares_of_its_kinetic_energy": {"H#1": 0.92, "O#4": 0.03}, "moves_for_a_longest_of_1": {"H#1": "-0.47 0.59 -0.66"}, "changes_of_bonds_with_those_moves": {"H#1–Al#2": 0.26, "H#1–Hf#3": 0.37}, "direction_of_H#1's_move": "49° from the c axis", "isotopes_in_r²SCAN": [{"change": "D in place of H at H#1", "no_value": "It then mixes with other modes, or no longer counts as local."}], "by_method_cm⁻¹": {"r²SCAN": 1110, "HSE06": 1111, "PBEsol": 1056, "RPBE": 1074}, "methods'_range_as_%_of_their_mean": 5.0}], "light_atoms_in_r²SCAN": [{"atom": "H#1", "neighbours_Å": {"Al#2": 1.637, "Hf#3": 1.826}, "angle_between_them_°": 100, "principal_axes": [{"axis": "0.67 0.72 0.18", "force_constant_eV/Å²": 12.5, "own_wavenumber_cm⁻¹": 1837, "quartiles_cm⁻¹": [1850, 1850, 1850]}, {"axis": "-0.57 0.34 0.74", "force_constant_eV/Å²": 11.2, "own_wavenumber_cm⁻¹": 1739, "quartiles_cm⁻¹": [1760, 1760, 1760]}, {"axis": "-0.47 0.60 -0.64", "force_constant_eV/Å²": 4.3, "own_wavenumber_cm⁻¹": 1077, "quartiles_cm⁻¹": [1110, 1110, 1110]}], "harmonic_zero_point_energy_saved_by_D_meV": 84}], "bonds_by_method_Å": {"H#1–Al#2": {"r²SCAN": 1.637, "HSE06": 1.639, "PBEsol": 1.656, "RPBE": 1.642}}, "host_crystal": {"primitive_cell_Å": ["-4.7596 0.0000 0.0000", "2.3798 -4.1219 0.0000", "-2.3798 1.3740 4.3321"], "supercell_matrices": {"80 sites": [[-2, -2, 0], [-2, 0, 0], [0, 0, -2]]}}, "run_times": ["r²SCAN relaxation, force constants and local modes, in VASP, in the small cell (81 atoms): 1,591 s on 16 vCPUs (AMD EPYC).", "HSE06 relaxation and displacements, in VASP, in the small cell (81 atoms): 4,098 s on 16 vCPUs (AMD EPYC).", "PBEsol relaxation and displacements, in VASP, in the small cell (81 atoms): 446 s on 16 vCPUs (AMD EPYC).", "RPBE relaxation and displacements, in VASP, in the small cell (81 atoms): 406 s on 16 vCPUs (Intel Xeon).", "r²SCAN single point at another spin, in VASP, in the small cell (81 atoms): 137 s on 16 vCPUs (AMD EPYC)."]}